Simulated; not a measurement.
{"formula": "Y3ONTe2", "space_group": "Pnma", "property": "effective masses", "method": {"name": "r²SCAN without spin–orbit coupling or phonons, as the bare bands' conductivity masses, averaged over each edge's carriers at 300 K", "program": "The DFT code and BoltzTraP2 26.3.1", "known_error": "In our tests against HSE06 with spin–orbit coupling, r²SCAN's mean masses were 8% off for the electrons of 12 semiconductors and 13% off for the holes of nine, which were mostly too light."}, "notes": ["A carrier's mass is the harmonic mean over directions.", "The distance to the next band is the least at one k-point, among the states within 0.1 eV of the edge.", "Spin–orbit coupling on its heavy atoms can change the masses markedly.", "Values are capped at 50 mₑ. A heavier mass is only rough, and the interpolation's noise can make it far too light.", "Coordinates of k are in the reciprocal axes of the conventional cell.", "The remaining notes are on the crystal's structure and ground state.", "The gap in r²SCAN is typically 20 to 30% too narrow, by our tests."], "caution": "Some of these results are doubtful; see the notes after them.", "values": {"electron_mass_mₑ": 0.81, "electron_masses_by_direction_mₑ": {"along b": 0.29, "along a": 5.3, "along c": "over 50"}, "electron_density_of_states_mass_mₑ": 3.4, "effective_density_of_conduction_states_at_300_K_per_cm3": 1.6e+20, "conduction_bottom_at": "zone-boundary point k = (0.5, 0, 0.5)", "distance_to_the_next_conduction_band_eV": 0.0, "hole_mass_mₑ": 0.46, "hole_masses_by_direction_mₑ": {"along b": 0.16, "along a": 5.4, "along c": 6.7}, "hole_density_of_states_mass_mₑ": 1.9, "effective_density_of_valence_states_at_300_K_per_cm3": 6.5e+19, "valence_top_at": "near k = (0, 0, 0.39)", "distance_to_the_next_valence_band_eV": 0.0}, "structure": {"cell": {"a": 13.313, "b": 4.056, "c": 12.116}, "sites": [["Y", "4c", 0.0199, 0.25, 0.1193], ["Y", "4c", 0.1881, 0.25, 0.853], ["Y", "4c", 0.395, 0.25, 0.1164], ["O", "4c", 0.04, 0.25, 0.9336], ["N", "4c", 0.3688, 0.25, 0.2902], ["Te", "4c", 0.2718, 0.25, 0.5724], ["Te", "4c", 0.4328, 0.25, 0.8491]], "relaxed_in": "r²SCAN", "starting_structure": "a guess, made by putting other elements into another crystal's structure, and relaxing or resizing it with learned potentials"}, "ground_state": {"method": "r²SCAN", "program": "dft", "energy_above_hull_meV_per_atom": 0, "magnetic_order": "none"}, "notes_on_the_results": {"notes": ["Electrons, whose edge lies at the zone-boundary point k = (0.5, 0, 0.5): 0.29 mₑ along b, 5.33 along a and 54 along c, with a harmonic mean of 0.81. Their density-of-states mass, with all bands and valleys, is 3.42 mₑ. Two bands meet at the edge, to within 5 meV.", "With spin–orbit coupling the valence top is at Γ, so the holes' masses may differ from these."]}, "run_times": {"this_property": ["r²SCAN single point with band energies, 6 runs (28 atoms, 20 k-points): from 18 s (bands at 24 k-points) to 91 s (bands at 320 k-points) on 16 vCPUs (AMD EPYC), summing to 5.7 min.", "r²SCAN single point with band energies (28 atoms, 20 k-points, bands at 2 k-points): 22 s on 4 vCPUs (AMD EPYC).", "BoltzTraP2, band interpolation and Boltzmann transport (28 atoms, 10 bands, 531 irreducible k-points): 11 s on 4 vCPUs (Intel Xeon).", "Together these used 93 vCPU-minutes."]}}